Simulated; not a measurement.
{"property": "cleavage with guests", "host": "Ir", "host_structure": "fcc", "plane": "(1 0 0)", "guest": "H between sites", "coverage": "13.54 per nm², which is 1 in 1 of the plane's own cells", "series": ["The cleavage of fcc Ir on (1 0 0), with guests between sites, 1 in 1 cell", "The cleavage of fcc Ir on (1 0 0), with H between sites"], "definition": "The guests lie in an ordered sheet at the cut. The work of separation is the energy to part the crystal at a cut, per unit area, and so is the sum of the two new faces' energies. The rigid one moves the two sides apart with no atom relaxed, and the traction is its slope with the opening. The relaxed work's change for each guest is the guest's energy on the new face less that in the crystal, which is the segregation energy in Rice and Wang's theory of embrittlement. A negative one weakens the crystal. The number of guests is fixed, as in a fast fracture, and every cell is neutral. The relaxed work takes them from their lowest form in the crystal to their lowest on a face, and the rigid one parts the crystal as it has relaxed around them. The rigid values are those of one cut. The cut one layer further along, or one that leaves the guests on the other half, can be weaker. Other defects of the same atoms in the crystal, such as a guest on a host atom's site, with that atom pushed out, weren't searched, and may be lower. The z axis is the plane's normal, so a slab's upper face is (1 0 0).", "method": "r²SCAN in VASP 6.6.1 (a patched build), on 8 sites that are 15.4 Å thick, in a cell of 2.72 × 2.72 Å, with about 12.5 Å of vacuum once they're apart. The learned potential PET-MAD ranked the plane's cuts, of which r²SCAN's lowest was taken, and searched the clean faces for a reconstruction in this cell. It then relaxed the guest from a grid over the faces and from just under them, and from the crystal's empty spheres near the cut, in 121 relaxations. r²SCAN relaxed the lowest forms, and every value and structure here is DFT's. In the crystal the plane's lattice and the cell's lean were held, and its height relaxed on the coarser mesh, so the traction at no opening isn't quite zero. The guest was given no moment of its own in its relaxations. In the guest's relaxations, the host's own atoms were given moments only on a face whose clean form has some. Proposed forms in which a layer peels off, or a whole dense plane of a clean face slides onto other sites, were left out, since in a metastable crystal they begin another phase. The slab's middle, with 2 of its atoms, was held as in the crystal. The rest was relaxed on 98 k-points, and the energy is on 288 k-points, with Methfessel–Paxton smearing of 0.16 eV and, where its faces differ, a dipole correction. A relaxation had that only if the slab has a gap and its two vacuum levels differ by over 1 eV. The closed cell has the same points in the plane, and its cut was opened by lengthening its third vector, with fewer points along that as it opens, which can move the curve's tail by up to 3% of the work. All values are from plane waves to 600 eV and the PAW datasets Ir_sv_GW and H_GW. Stresses were corrected for the basis's Pulay stress. Moments, parallel on each face, were tried on any d elements among the atoms that lose bonds. A magnetic state is given if it's over 4 meV lower, so where moments are just setting in, a traction can be too high by a few per cent of the peak. PBEsol, RPBE and r²SCAN+rVV10 repeated the key energies, and the traction at r²SCAN's peak, as single points on its structures, strained to their own lattices, but for r²SCAN+rVV10, which is on r²SCAN's. The other functionals had the starting moments of r²SCAN's magnetic states, and tried no others. Bader's charges are from critic2. Neighbours are listed out to 3.32 Å, or to 1.22 times the nearest one's distance if that is more, and gaps are those on the k-mesh. There is no spin–orbit coupling, zero-point motion or temperature.", "known_errors": "On the cases calculated so far, the main method passed its check against published measurements, most of them taken from abstracts or at second hand: against hydrogen's measured heats of adsorption on metals, less those of solution, the sign was right in 16 of 16. The size was off by 27% (0.19 eV) at the median of 16, and typically 1.3 times the measured one, and the order was right in 96% of the pairs whose measurements differ by over 30%. In a few tests, a finer k-mesh, a thicker slab or single points in a second code, our DFT code, moved a guest's change in the relaxed work by about 0.01 eV, or under 1% of its cell's work. A harder search of 9 random cases moved none by over 0.01 eV. Those forms are included, but a face, or a guest on a site, may have a lower one too. The changes in the rigid work and the traction depend far more on the guest's form, and on how it lies to the cut: with N in AlN, two equally low forms give the first as 0.0 and −1.0 eV. ", "change_in_the_relaxed_work_eV_per_guest": {"r2SCAN": -1.89, "PBEsol": -1.86, "RPBE": -1.73, "r2SCAN+rVV10": -1.93}, "agreement_on_that_change": "The methods agree on the sign. They span 0.2 eV, or 11% of their mean size.", "change_in_the_relaxed_work_percent": {"r2SCAN": -64.1, "PBEsol": -60.9, "RPBE": -68.8, "r2SCAN+rVV10": -57.6}, "change_in_the_rigid_work_eV_per_guest": {"r2SCAN": -1.97, "PBEsol": -1.95, "RPBE": -1.8, "r2SCAN+rVV10": -2.01}, "change_in_the_peak_traction_percent": {"r2SCAN": -55.4, "PBEsol": -52.4, "RPBE": -55.2, "r2SCAN+rVV10": -53.3}, "agreement_on_the_traction's_change": "The methods agree on the sign. They span 3 percentage points, or 6% of their mean size.", "relaxed_work_of_separation_J_per_m2": {"with_guests": {"r2SCAN": 2.3, "PBEsol": 2.62, "RPBE": 1.668, "r2SCAN+rVV10": 3.08}, "clean": {"r2SCAN": 6.39, "PBEsol": 6.69, "RPBE": 5.35, "r2SCAN+rVV10": 7.25}}, "peak_traction_GPa": {"with_guests": {"r2SCAN": 21.6, "PBEsol": 23.8, "RPBE": 18.9, "r2SCAN+rVV10": 23.8}, "clean": {"r2SCAN": 48.5, "PBEsol": 49.9, "RPBE": 42.1, "r2SCAN+rVV10": 51.1}}, "cut": {"bonds_broken_in_the_cell": "4 Ir–Ir of 2.72 Å", "outermost_atoms": "1 Ir on both faces", "gap_between_its_atomic_planes_ang": 1.92}, "perfect_crystal_r2SCAN": {"space_group": "Fm-3m (225)", "conventional_cell_to_which_the_indices_refer": {"a_ang": 3.843}, "atoms": [{"element": "Ir", "neighbours_ang": "12 Ir at 2.718", "bader_charge_e": 0.0}]}, "guest_in_the_crystal_r2SCAN": {"distance_from_the_cut's_middle_ang": 0.0, "neighbours_ang": "4 Ir at 1.824, 4 H at 2.718, 4 Ir at 3.267, 4 Ir at 3.279", "bader_charge_e": -0.15, "expansion_along_the_normal_ang": 0.44, "starts_on_the_coarser_mesh": [{"start": "one of the search's", "ended": "as the one given"}, {"start": "one of the search's", "energy_eV": 0.04, "distance_from_the_cut's_middle_ang": 0.7, "neighbours_ang": "1 Ir at 1.792, 2 Ir at 1.940, 2 Ir at 1.979, 1 Ir at 2.382, 4 H at 2.718, 1 Ir at 3.227, 2 Ir at 3.255, 1 Ir at 3.284"}, {"start": "a shake of the best", "energy_eV": 0.0}], "structure": {"cell_ang": [[2.718, 0.0, 0.0], [0.0, 2.718, 0.0], [0.0, 0.0, 15.811]], "atoms_ang": ["Ir 1.333 1.333 1.232", "Ir 2.692 2.690 3.121", "Ir 4.051 4.048 5.035", "Ir 5.410 5.405 6.963", "Ir 6.769 6.763 8.880", "Ir 8.128 8.120 10.807", "Ir 9.486 9.478 12.722", "Ir 10.845 10.836 14.610", "H 4.051 2.695 15.827"]}}, "guest_on_a_face_r2SCAN": {"face": "upper", "height_over_the_host's_outermost_atom_ang": 1.15, "neighbours_ang": "2 Ir at 1.783, 4 H at 2.718, 4 Ir at 3.251, 2 Ir at 3.302", "bader_charge_e": -0.12, "work_function_eV": {"upper_face": 5.63, "lower_face": 5.65}, "starts_on_the_coarser_mesh": [{"start": "one of the search's", "ended": "as the one given"}, {"start": "a shake of the best", "energy_eV": 0.0}], "structure": {"cell_ang": [[2.718, 0.0, 0.0], [0.0, 2.718, 0.0], [0.0, 0.0, 26.0]], "atoms_ang": ["Ir 1.358 1.359 6.337", "Ir 2.717 2.718 8.154", "Ir 4.075 4.076 10.090", "Ir 5.434 5.435 12.015", "Ir 6.793 6.794 13.937", "Ir 8.152 8.153 15.854", "Ir 9.511 9.512 17.791", "Ir 10.870 10.871 19.646", "H 1.358 2.718 20.801"]}}, "clean_slab_r2SCAN": {"work_function_eV": 5.64, "largest_move_from_the_crystal's_sites_ang": 0.09}, "rigid_opening_with_guests_r2SCAN": {"columns": ["opening_ang", "energy_J_per_m2", "traction_GPa"], "rows": ["0 | 0.0 | 0.61", "0.25 | 0.261 | 18.5", "0.45 | 0.674 | 21.6", "0.65 | 1.086 | 19.1", "0.9 | 1.502 | 14.0", "1.4 | 1.98 | 6.03", "2.2 | 2.268 | 2.03", "apart | 2.42 | –"]}, "rigid_opening_clean_r2SCAN": {"columns": ["opening_ang", "energy_J_per_m2", "traction_GPa"], "rows": ["0 | 0.0 | 0.04", "0.25 | 0.565 | 38.6", "0.45 | 1.455 | 48.0", "0.51 | 1.747 | 48.5", "0.65 | 2.42 | 46.9", "0.9 | 3.504 | 39.5", "1.4 | 5.065 | 23.1", "2.2 | 6.199 | 7.51", "apart | 6.688 | –"]}, "run_times": ["r²SCAN relaxation of the crystal, in VASP (1 atoms): 229 s on 16 vCPUs (AMD EPYC).", "a search of cuts and their faces on the learned potential PET-MAD (8 atoms): 93 s on 16 vCPUs (AMD EPYC).", "r²SCAN relaxation of a slab, in VASP, 3 runs (8 to 9 atoms): 149 to 306 s each on 16 vCPUs (AMD EPYC, Intel Xeon).", "r²SCAN trial of moments, in VASP (8 atoms): 336 s on 16 vCPUs (AMD EPYC).", "r²SCAN relaxation of a slab, from a shake, in VASP, 2 runs (8 to 9 atoms): 825 to 928 s each on 16 vCPUs (AMD EPYC).", "a search of faces in a wider cell on the learned potential PET-MAD (8 atoms): 66 s on 16 vCPUs (AMD EPYC).", "a search of a guest's sites on the learned potential PET-MAD (8 atoms): 44 s on 16 vCPUs (AMD EPYC).", "r²SCAN single point of the closed cell, in VASP, 3 runs (8 to 9 atoms): 89 to 533 s each on 16 vCPUs (AMD EPYC).", "r²SCAN single point of a slab, in VASP, 4 runs (8 to 9 atoms): 296 to 1,681 s each on 16 vCPUs (AMD EPYC).", "r²SCAN single point of a partly opened cut, in VASP, 13 runs (8 to 9 atoms): 184 to 765 s each on 16 vCPUs (AMD EPYC, Intel Xeon).", "PBEsol relaxation of the crystal, in VASP (1 atoms): 30 s on 16 vCPUs (AMD EPYC).", "PBEsol single point of the closed cell, in VASP, 2 runs (8 to 9 atoms): 70 to 220 s each on 16 vCPUs (AMD EPYC).", "PBEsol single point of a slab, in VASP, 4 runs (8 to 9 atoms): 141 to 214 s each on 16 vCPUs (AMD EPYC).", "PBEsol single point of a partly opened cut, in VASP, 2 runs (8 to 9 atoms): 77 to 200 s each on 16 vCPUs (AMD EPYC).", "RPBE relaxation of the crystal, in VASP (1 atoms): 33 s on 16 vCPUs (AMD EPYC).", "RPBE single point of the closed cell, in VASP, 2 runs (8 to 9 atoms): 92 to 204 s each on 16 vCPUs (AMD EPYC, Intel Xeon).", "RPBE single point of a slab, in VASP, 4 runs (8 to 9 atoms): 134 to 205 s each on 16 vCPUs (AMD EPYC, Intel Xeon).", "RPBE single point of a partly opened cut, in VASP, 2 runs (8 to 9 atoms): 111 to 186 s each on 16 vCPUs (AMD EPYC).", "r²SCAN+rVV10 single point of the closed cell, in VASP, 2 runs (8 to 9 atoms): 228 to 1,176 s each on 16 vCPUs (AMD EPYC).", "r²SCAN+rVV10 single point of a slab, in VASP, 4 runs (8 to 9 atoms): 243 to 568 s each on 16 vCPUs (AMD EPYC).", "r²SCAN+rVV10 single point of a partly opened cut, in VASP, 2 runs (8 to 9 atoms): 341 to 541 s each on 16 vCPUs (AMD EPYC).", "a search of a guest's sites under the faces on the learned potential PET-MAD (8 atoms): 30 s on 16 vCPUs (AMD EPYC).", "a search of a guest's sites in the crystal on the learned potential PET-MAD (8 atoms): 54 s on 16 vCPUs (AMD EPYC).", "r²SCAN relaxation of the crystal with its guest, in VASP, 2 runs (9 atoms): 719 to 1,115 s each on 16 vCPUs (AMD EPYC, Intel Xeon).", "r²SCAN relaxation of the crystal with its guest, from a shake, in VASP (9 atoms): 1,349 s on 16 vCPUs (AMD EPYC)."]}